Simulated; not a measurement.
{"formula": "Li2S·5H2O", "space_group": "Cmcm", "property": "effective masses", "method": {"name": "r²SCAN+rVV10 without spin–orbit coupling or phonons, as the bare bands' conductivity masses, averaged over each edge's carriers at 300 K", "program": "The DFT code and BoltzTraP2 26.3.1", "known_error": "We have no test on bands as narrow as its holes', whose masses depend strongly on the functional, and whose real carriers often hop as small polarons, while in our tests the electrons' masses of 12 semiconductors were 8% off HSE06's."}, "notes": ["The layers lie in the ac plane.", "A carrier's mass is the harmonic mean over directions.", "The distance to the next band is the least at one k-point, among the states within 0.1 eV of the edge.", "Coordinates of k are in the reciprocal axes of the conventional cell.", "The remaining notes are on the crystal's structure and ground state.", "The gap in r²SCAN+rVV10 is typically 20 to 30% too narrow, by our tests."], "structure": {"cell": {"a": 6.028, "b": 11.544, "c": 8.246}, "sites": [["Li", "4a", 0, 0, 0], ["Li", "4c", 0, 0.4434, 0.25], ["O", "4c", 0, 0.0767, 0.25], ["O", "16h", 0.2426, 0.391, 0.0801], ["H", "8g", 0.1316, 0.1264, 0.25], ["H", "16h", 0.1723, 0.3664, 0.5221], ["H", "16h", 0.1844, 0.1785, 0.6241], ["S", "4c", 0, 0.6782, 0.25]], "relaxed_in": "r²SCAN+rVV10", "starting_structure": "a guess, made by putting other elements into another crystal's structure, and relaxing or resizing it with learned potentials"}, "values": {"electron_mass_mₑ": 0.47, "electron_masses_by_direction_mₑ": {"along a": 0.41, "along c": 0.45, "along b": 0.58}, "electron_mass_within_layers_mₑ": 0.43, "electron_density_of_states_mass_mₑ": 0.46, "effective_density_of_conduction_states_at_300_K_per_cm3": 7.9e+18, "conduction_bottom_at": "Γ", "distance_to_the_next_conduction_band_eV": 1.34, "hole_mass_mₑ": 7.3, "hole_masses_by_direction_mₑ": {"along a": 3.6, "along c": 10, "along b": 25}, "hole_mass_within_layers_mₑ": 5.4, "hole_density_of_states_mass_mₑ": 15, "effective_density_of_valence_states_at_300_K_per_cm3": 1.5e+21, "valence_top_at": "zone-boundary point k = (0, 1, 0)", "distance_to_the_next_valence_band_eV": 0.0}, "ground_state": {"method": "r²SCAN+rVV10", "program": "dft", "energy_above_hull_meV_per_atom": 0, "magnetic_order": "none"}, "run_times": {"this_property": ["r²SCAN+rVV10 single point with band energies, 6 runs (36 atoms, 45 k-points): from 8 s (bands at 68 k-points) to 23 s (bands at 320 k-points) on 16 vCPUs, summing to 89 s.", "r²SCAN+rVV10 single point with band energies (36 atoms, 45 k-points, bands at 1 k-point): 11 s on 4 vCPUs (AMD EPYC).", "BoltzTraP2, band interpolation and Boltzmann transport (36 atoms, 7 bands, 570 irreducible k-points): 18 s on 4 vCPUs (Intel Xeon).", "Together these used 26 vCPU-minutes."]}}